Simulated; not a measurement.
{"property": "local vibrational modes of a defect", "host": "wurtzite AlN", "formula": "AlN", "defect": "C on a site of N paired with C on a site of N", "symbol": "C_N–C_N", "charge": "+3", "space_group_of_the_host": "P6_3mc", "series": ["Local modes of C on a site of N paired with another defect, in wurtzite AlN", "Local modes of C_N–C_N in wurtzite AlN, by charge", "Local modes of C_N–C_N(+3) across hosts"], "method": "Every value is calculated by DFT, and not measured, in the plane-wave PAW program VASP 6.6.1, and is in the meta-GGA r²SCAN unless it's under another method's name. The cell has 72 sites, on the lattice of r²SCAN in our DFT code, with one mean-value k-point, a cutoff of 500 eV and the PAW files Al, C_GW_new and N_GW_new. Its charge has a uniform background, and its forces no correction for that. Each run began with a rough one in PBEsol, from neutral atoms, whose mismatch in charge can set off a BRMIX warning there. The form and spin that it starts from were the lowest at this charge in HSE06, in a search of many sites, shapes and spins in our DFT code, on an earlier build, in which this charge is stable for some Fermi levels. That leaves out states whose carrier spreads into the host's bands. Such a search misses a lower form in about 4% of cases. r²SCAN relaxed that start, and moved each light atom (C#2 and C#1) by ±0.02 Å along three axes. The other force constants began as the perfect supercell's in r²SCAN, with guessed springs for new bonds. Those that a local mode needs were then calculated, by further moves along it, until at least 95% of it lay along calculated moves. That analysis is by our own code. To compare methods, the screened hybrid HSE06 and the GGAs PBEsol and RPBE were each set to relax the defect in that cell, and to move it there along the highest of those modes, up to three (only the highest of a degenerate set), allowing for a small change in their shape. All keep that one lattice. Each method's own would change its values. There is no dispersion term, spin–orbit coupling, temperature or zero-point expansion of the lattice.", "lab_check": "For modes of heavier atoms, r²SCAN passed a check against 45 measured lines in semiconductors, with none in an oxide. It found no mode for one. Its harmonic values of the rest were 2.0% off on average and 9% at worst, and its changes between defects in one host were 8% off, with the right sign in 269 of the 270 that were over 3%. HSE06 was about 2% off, and PBEsol and RPBE 3 to 4% too low. Over both H and heavier atoms, 45 isotope shifts were 4.6% off. Most of the measured lines were read in abstracts, reviews and tables, and no mode in a gap of the host's bands was among them.", "known_error": "In 95 defects in oxides, nitrides and other crystals with wide gaps, a cell of about twice this size changed local modes by 0.5% on average and 2.6% at most, but for one that relaxed otherwise. A 2×2×2 k-mesh changed those of about 120 defects by 0.2% on average and 3% at most. Harder PAW files at 950 eV changed 115 defects' modes by 0.5% on average and 7% at most. Moving every atom changed three defects' by at most 0.2%. A mode near a band's edge can count as local in one cell and not in another, and one can be missed if it's weakly localised, above all in a gap, or if it lies mostly on a displaced neighbour. Under 1,000 cm⁻¹ HSE06's values, which come from its forces, are now and then rough. ", "definitions": "A local mode here lies outside the perfect crystal's phonon bands (over 1% above their top, or in a gap and 2.5% clear of them), and has at least 30% of its kinetic energy on the light atoms and their neighbours. The defect's other atoms may have modes of their own, which are given apart, and only where they were calculated and lie over 2% above the bands. The point group is that of the atoms within about 3 Å of the defect, to 0.05 Å. Modes that it makes degenerate are given as one, at their mean, since the cell's shape and its k-points can split them, and can lower the point group too. Wavenumbers are harmonic unless they're called anharmonic, and are for each element's commonest isotope. Whether a mode shows in infrared absorption or Raman scattering isn't calculated. A light atom's force constants and own wavenumbers are with every other atom held, along its three principal axes, and aren't lines of a spectrum. Its quartiles are those of the wavenumbers among which its kinetic energy along that axis is shared once all atoms move. Inside the host's bands these are rough, since they rest mostly on the perfect crystal's force constants, and are no sharp lines. A small v is a vacancy.", "structure_in_r²SCAN": {"shape": "One C lies between the sites, with 1 C at 1.35 Å and 4 Al at 1.93 to 2.26 Å. One C lies 0.51 Å from a 4-fold site of N, with 1 C at 1.35 Å and 4 Al at 2.05 to 2.28 Å. A 4-fold site of N is empty, 1.25 Å from the C and 2.57 Å from the C. Those two atoms are 1.35 Å apart. Of the host's other atoms, these have drawn together: Al–N from 3.08 to 2.23 Å.", "point_group": "Cs", "atoms_Å": {"C#1": "0.000 0.000 0.000", "C#2": "0.005 -0.914 0.989", "Al#3": "-0.003 -1.522 -1.186", "Al#4": "0.001 0.790 2.121", "Al#5": "-1.662 1.486 -0.345", "Al#6": "1.661 1.491 -0.345", "Al#7": "1.643 -2.179 1.946", "Al#8": "-1.629 -2.186 1.946", "Al#9": "-0.001 0.567 -3.663"}, "largest_force_left_eV/Å": 0.009}, "electrons_in_r²SCAN": {"net_spin_μB": 1, "moments_in_the_atoms'_spheres_μB": {"C#1": 0.18, "C#2": 0.16}, "least_gap_within_one_spin_at_the_k_point_eV": 0.85, "energies_of_other_net_spins_above_it_unrelaxed_eV": {"3 μB": 2.05}}, "top_of_the_host's_phonon_bands_in_r²SCAN": "898 cm⁻¹, from the force constants of a perfect cell of 160 sites. Those lack the long-range field of the longest longitudinal optical waves, which may lie higher, or in a gap. Without that field a gap among the optical bands can also close, and a mode in it then isn't listed.", "local_modes": [{"r²SCAN_wavenumber_cm⁻¹": 1425, "degeneracy": 1, "lies": "59% above the host's phonon bands", "motion": "It mainly stretches C#1–C#2.", "shares_of_its_kinetic_energy": {"C#2": 0.5, "C#1": 0.49}, "moves_for_a_longest_of_1": {"C#1": "0.00 0.66 -0.74", "C#2": "0.00 -0.68 0.73"}, "changes_of_bonds_with_those_moves": {"C#1–C#2": 1.99, "C#2–Al#4": 0.19, "C#2–Al#3": 0.53, "C#2–Al#7": -0.69, "C#2–Al#8": -0.68, "C#1–Al#5": -0.55, "C#1–Al#6": -0.55, "C#1–Al#4": 0.48}, "direction_of_C#2's_move": "43° from the c axis", "isotopes_in_r²SCAN": [{"change": "¹³C in place of ¹²C at C#2 and C#1", "wavenumber_cm⁻¹": 1369, "shift_cm⁻¹": -56.0}], "by_method_cm⁻¹": {"r²SCAN": 1425, "HSE06": 1501, "PBEsol": 1404, "RPBE": 1388}, "methods'_range_as_%_of_their_mean": 7.9}], "light_atoms_in_r²SCAN": [{"atom": "C#2", "neighbours_Å": {"C#1": 1.347, "Al#4": 2.046, "Al#3": 2.258, "Al#7": 2.28, "Al#8": 2.281}, "principal_axes": [{"axis": "0.00 -0.70 0.71", "force_constant_eV/Å²": 46.4, "own_wavenumber_cm⁻¹": 1025, "quartiles_cm⁻¹": [210, 1420, 1420]}, {"axis": "0.00 0.71 0.70", "force_constant_eV/Å²": 12.3, "own_wavenumber_cm⁻¹": 527, "quartiles_cm⁻¹": [460, 550, 570]}, {"axis": "1.00 0.00 0.00", "force_constant_eV/Å²": 5.36, "own_wavenumber_cm⁻¹": 349, "quartiles_cm⁻¹": [290, 310, 390]}]}, {"atom": "C#1", "neighbours_Å": {"C#2": 1.347, "Al#3": 1.93, "Al#5": 2.256, "Al#6": 2.259, "Al#4": 2.264}, "principal_axes": [{"axis": "0.00 0.67 -0.74", "force_constant_eV/Å²": 45.7, "own_wavenumber_cm⁻¹": 1017, "quartiles_cm⁻¹": [200, 750, 1420]}, {"axis": "0.00 -0.74 -0.67", "force_constant_eV/Å²": 18.6, "own_wavenumber_cm⁻¹": 649, "quartiles_cm⁻¹": [490, 710, 750]}, {"axis": "1.00 0.00 0.00", "force_constant_eV/Å²": 6.21, "own_wavenumber_cm⁻¹": 375, "quartiles_cm⁻¹": [310, 370, 400]}]}], "bonds_by_method_Å": {"C#1–C#2": {"r²SCAN": 1.347, "HSE06": 1.335, "PBEsol": 1.352, "RPBE": 1.357}}, "host_crystal": {"primitive_cell_Å": ["3.1071 0.0000 0.0000", "-1.5536 2.6908 0.0000", "0.0000 0.0000 4.9789"], "supercell_matrices": {"72 sites": [[-3, -1, -1], [3, 1, -1], [0, -3, 1]]}}, "run_times": ["r²SCAN relaxation, force constants and local modes, in VASP, in the small cell (72 atoms): 3,184 s on 16 vCPUs (AMD EPYC).", "HSE06 relaxation and displacements, in VASP, in the small cell (72 atoms): 933 s on 32 vCPUs (Intel Xeon).", "PBEsol relaxation and displacements, in VASP, in the small cell (72 atoms): 446 s on 16 vCPUs (Intel Xeon).", "RPBE relaxation and displacements, in VASP, in the small cell (72 atoms): 419 s on 16 vCPUs (AMD EPYC).", "r²SCAN single point at another spin, in VASP, in the small cell (72 atoms): 108 s on 16 vCPUs (AMD EPYC)."]}